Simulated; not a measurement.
{"formula": "Ce2NiO2Se2", "space_group": "P-4m2", "property": "magnetic ground state among collinear orders", "method": {"name": "r²SCAN", "program": "dft", "known_error": "On compounds of Ce, Yb and the actinides in our tests, it told rightly whether a magnet has a net moment or is an antiferromagnet in 29 of 41, and gave moments to 30 of 43 that have no magnetic order. Its competing phases and elements may have used any of our builds. Put on one zero, their energies agreed within 0.13 meV per atom in nine of ten, but about one magnetic run in fifty ended in another state."}, "notes": ["The moments are spins alone, and a site's is that within a sphere whose radius is about 0.4 of its atom's shortest bond.", "A label such as O1 counts that element's sites, in the structure's order.", "The polarisation is averaged over about 0.1 eV.", "Moments that are too large can reverse the polarisation's sign, as they do in iron.", "r²SCAN leaves the 4f electron of trivalent Ce at the Fermi level, which can make an insulator a metal. A partly filled 4f shell has several states in r²SCAN, and a calculation can end in one that is up to 0.1 eV per atom above the lowest.", "In our tests r²SCAN made most magnetic metals' net moments too large, a few by over half. A weak moment can be several times too large, and even a large one may not be real.", "Without a U, r²SCAN can turn an insulating sulfide or selenide with moments into a metal, as r²SCAN did GaV₄S₈ in our tests, though most such metals had no gap in HSE06 either.", "The moment on Ce is the spin alone, without the orbital moment, which opposes the spin and is usually larger."], "caution": "Some of these results are doubtful; see the notes after them.", "values": {"magnetic_order": "ferrimagnetic", "kind_of_order_is_decided_in_this_method": false, "net_moment_μB_per_formula_unit": 0.08, "magnetisation_T": 0.008, "site_moments_μB": {"Ce": 0.55, "Ni": -0.8, "O1": -0.03, "O2": -0.03, "Se": -0.09}, "spin_polarisation_at_fermi_level_percent": 81, "list_of_orders": [{"order": "the ground state's order (spins opposed in none of the Ni–Ni pairs at 3.98 Å, none of the Ce–Ce pairs at 3.75 Å and all of the Ce–Ni pairs at 3.34 Å)", "energy_meV_per_magnetic_atom": 0}, {"order": "spins opposed in none of the Ni–Ni pairs at 3.98 Å, all of the Ce–Ce pairs at 3.75 Å and all of the Ce–Ni pairs at 3.34 Å", "energy_meV_per_magnetic_atom": 0.7}, {"order": "spins opposed in half of the Ni–Ni pairs at 3.98 Å, half of the Ce–Ce pairs at 3.75 Å and 3/4 of the Ce–Ni pairs at 3.34 Å (0.6 μB on Ni)", "energy_meV_per_magnetic_atom": 12.0}]}, "structure": {"cell": {"a": 3.979, "c": 7.854}, "sites": [["Ce", "2g", 0, 0.5, 0.3419], ["Ni", "1a", 0, 0, 0], ["O", "1c", 0.5, 0.5, 0.5], ["O", "1d", 0, 0, 0.5], ["Se", "2g", 0, 0.5, 0.8448]], "relaxed_in": "r²SCAN", "starting_structure": "a guess, made by putting other elements into another crystal's structure, and relaxing or resizing it with learned potentials"}, "ground_state": {"method": "r²SCAN", "program": "dft", "energy_above_hull_meV_per_atom": 0}, "notes_on_the_results": {"notes": ["Another order lies about as low in the rougher runs, and the net moment is small, so the kind of order isn't decided.", "By their coarse meshes of k-points, the list's energies can be several meV off.", "Spins are opposed in all of the Ce–Ni pairs at 3.34 Å and in none of the Ce–Ce pairs at 3.75 Å.", "This is the lowest state found from nine collinear starts. The list's distances and energies, per Ce or Ni atom, are from rougher runs with fewer k-points, on the structure relaxed from parallel spins. Some spins of a parallel start turned over by themselves, so there is no relaxed parallel state to compare with. The list leaves out further states, from +12.9 up.", "It isn't a half-metal: the minority spin has a gap of 0.59 eV, but the Fermi level lies 0.17 eV below it."]}}